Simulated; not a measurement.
{"series": "Wet etching by water, helped by H₃PO₄, with 3 further water molecules: Si(OH)₂ in a ring of NH and SiH₂", "what_changes": "the ring's size", "about": "These values are gathered from the members' own records, and the series may have further members that aren't given here. A pair of members is compared in the methods that have both. The methods disagree on it if two put it in opposite orders, each by more than any stated margin, and it's otherwise too close to tell if one is within that margin. Signs are counted likewise. A percentage is null where the mean size is within the margin. Agreement between methods doesn't show that they're right.", "quantities": [{"quantity": "the free-energy barrier at 25 °C, in kJ/mol, as the largest rise from the separate reactants, their complex or an intermediate", "methods_and_checks": ["Each cluster is a free molecule, whose name gives the bond that breaks after a dash, or as atoms 1 and 2 of its SMILES, and one step's rate isn't a film's etch rate. The functionals' values are def2-TZVPD single points by PySCF 2.15.1, in SMD water unless another continuum is named, on B3LYP-D4's structures, which a learned potential proposed, and with B3LYP-D4's vibrations. Any CCSD(T) is Psi4 1.11's DLPNO, with MP2's correction to the basis limit and ωB97M-V's solvation. The separate reactants are the cluster alone, and the etchant with its waters, each at 1 mol/L but for water, which is pure. Every method's barrier is along the path whose top is the lowest found by ωB97M-V, though it may start from a minimum beside that path, and every method's highest free energy is on that same path, which needn't be the lowest by the other methods. These calculations missed their check against measurements. ωB97M-V's barriers are 13 kJ/mol (17%) off on average for molecules in water, and order 49 of 53 clearly different pairs rightly, but its differences are about as far off as the measured ones are large. Against films' etch rates it's 27 kJ/mol (30%) off for Si, Ge and their compounds, and 44 (54%) too low for metals' oxides. It orders only 24 of 35 clear pairs of films rightly, and wrongly makes nitride faster than silica in dilute HF, and Ge slower than Si in H₂O₂.", "Water's own path also runs in such a bath, so a barrier above water's doesn't mean that this etchant slows the step."], "members": [{"member": "Si(OH)₂–NH in the ring Si(OH)₂NH(SiH₂NH)₂", "note": "Associative.", "ωB97M-V": 40.1, "PBE0-D3(BJ)": 41.7, "r²SCAN-D4": 37.9, "LC-ωPBE-D3(BJ)": 38.1, "ωB97M-V in C-PCM": 49.5}, {"member": "Si(OH)₂–NH in the ring Si(OH)₂NH(SiH₂NH)₃", "note": "Associative.", "ωB97M-V": 57.4, "PBE0-D3(BJ)": 48.9, "r²SCAN-D4": 46.5, "LC-ωPBE-D3(BJ)": 47.6, "ωB97M-V in C-PCM": 65.2}], "agreement": {"margin": 4.0, "all methods": {"on_each_member's_sign": {"agree": 2, "disagree": 0}, "on_each_pair's_order": {"agree": 1, "disagree": 0}}, "PBE0-D3(BJ) against ωB97M-V": {"on_each_member's_sign": {"agree": 2, "disagree": 0}, "on_each_pair's_order": {"agree": 1, "disagree": 0}, "mean_difference": -3.45, "mean_absolute_difference_as_percent_of_the_mean_size": 10.4, "mean_absolute_difference_in_changes_between_members_as_percent_of_their_mean_size": 58.4}, "r²SCAN-D4 against ωB97M-V": {"on_each_member's_sign": {"agree": 2, "disagree": 0}, "on_each_pair's_order": {"agree": 1, "disagree": 0}, "mean_difference": -6.55, "mean_absolute_difference_as_percent_of_the_mean_size": 13.4, "mean_absolute_difference_in_changes_between_members_as_percent_of_their_mean_size": 50.3}, "LC-ωPBE-D3(BJ) against ωB97M-V": {"on_each_member's_sign": {"agree": 2, "disagree": 0}, "on_each_pair's_order": {"agree": 1, "disagree": 0}, "mean_difference": -5.9, "mean_absolute_difference_as_percent_of_the_mean_size": 12.1, "mean_absolute_difference_in_changes_between_members_as_percent_of_their_mean_size": 45.1}, "ωB97M-V in C-PCM against ωB97M-V": {"on_each_member's_sign": {"agree": 2, "disagree": 0}, "on_each_pair's_order": {"agree": 1, "disagree": 0}, "mean_difference": 8.6, "mean_absolute_difference_as_percent_of_the_mean_size": 17.6, "mean_absolute_difference_in_changes_between_members_as_percent_of_their_mean_size": 9.2}}}, {"quantity": "the path's highest free energy above the separate reactants at 25 °C, in kJ/mol", "methods_and_checks": ["Each cluster is a free molecule, whose name gives the bond that breaks after a dash, or as atoms 1 and 2 of its SMILES, and one step's rate isn't a film's etch rate. The functionals' values are def2-TZVPD single points by PySCF 2.15.1, in SMD water unless another continuum is named, on B3LYP-D4's structures, which a learned potential proposed, and with B3LYP-D4's vibrations. Any CCSD(T) is Psi4 1.11's DLPNO, with MP2's correction to the basis limit and ωB97M-V's solvation. The separate reactants are the cluster alone, and the etchant with its waters, each at 1 mol/L but for water, which is pure. Every method's barrier is along the path whose top is the lowest found by ωB97M-V, though it may start from a minimum beside that path, and every method's highest free energy is on that same path, which needn't be the lowest by the other methods. These calculations missed their check against measurements. ωB97M-V's barriers are 13 kJ/mol (17%) off on average for molecules in water, and order 49 of 53 clearly different pairs rightly, but its differences are about as far off as the measured ones are large. Against films' etch rates it's 27 kJ/mol (30%) off for Si, Ge and their compounds, and 44 (54%) too low for metals' oxides. It orders only 24 of 35 clear pairs of films rightly, and wrongly makes nitride faster than silica in dilute HF, and Ge slower than Si in H₂O₂.", "Water's own path also runs in such a bath, so a barrier above water's doesn't mean that this etchant slows the step."], "members": [{"member": "Si(OH)₂–NH in the ring Si(OH)₂NH(SiH₂NH)₂", "ωB97M-V": 40.1, "PBE0-D3(BJ)": 41.7, "r²SCAN-D4": 37.9, "LC-ωPBE-D3(BJ)": 38.1, "ωB97M-V in C-PCM": 49.5}, {"member": "Si(OH)₂–NH in the ring Si(OH)₂NH(SiH₂NH)₃", "ωB97M-V": 57.4, "PBE0-D3(BJ)": 48.9, "r²SCAN-D4": 46.5, "LC-ωPBE-D3(BJ)": 47.6, "ωB97M-V in C-PCM": 65.2}], "agreement": {"margin": 4.0, "all methods": {"on_each_member's_sign": {"agree": 2, "disagree": 0}, "on_each_pair's_order": {"agree": 1, "disagree": 0}}, "PBE0-D3(BJ) against ωB97M-V": {"on_each_member's_sign": {"agree": 2, "disagree": 0}, "on_each_pair's_order": {"agree": 1, "disagree": 0}, "mean_difference": -3.45, "mean_absolute_difference_as_percent_of_the_mean_size": 10.4, "mean_absolute_difference_in_changes_between_members_as_percent_of_their_mean_size": 58.4}, "r²SCAN-D4 against ωB97M-V": {"on_each_member's_sign": {"agree": 2, "disagree": 0}, "on_each_pair's_order": {"agree": 1, "disagree": 0}, "mean_difference": -6.55, "mean_absolute_difference_as_percent_of_the_mean_size": 13.4, "mean_absolute_difference_in_changes_between_members_as_percent_of_their_mean_size": 50.3}, "LC-ωPBE-D3(BJ) against ωB97M-V": {"on_each_member's_sign": {"agree": 2, "disagree": 0}, "on_each_pair's_order": {"agree": 1, "disagree": 0}, "mean_difference": -5.9, "mean_absolute_difference_as_percent_of_the_mean_size": 12.1, "mean_absolute_difference_in_changes_between_members_as_percent_of_their_mean_size": 45.1}, "ωB97M-V in C-PCM against ωB97M-V": {"on_each_member's_sign": {"agree": 2, "disagree": 0}, "on_each_pair's_order": {"agree": 1, "disagree": 0}, "mean_difference": 8.6, "mean_absolute_difference_as_percent_of_the_mean_size": 17.6, "mean_absolute_difference_in_changes_between_members_as_percent_of_their_mean_size": 9.2}}}]}